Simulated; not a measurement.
{"reaction": "Hf(CH3O)3Cp + Si(OH)(CH3)(OSiH3)2 → Hf(OSi(CH3)(OSiH3)2)(CH3O)3 + CpH", "site": "Si(OH)(CH3)(OSiH3)2 stands for a silanol beside a methyl. The surface is a low-k SiOCH.", "what": "Exchange. It breaks Hf–C and H–O, and makes Hf–O and H–C.", "abbreviations": {"CpH": "cyclopentadiene, C5H6", "Cp": "cyclopentadienyl, C5H5"}, "about": "In area-selective deposition, unwanted growth often starts at a few sites or flaws of the surface that should stay bare. This is one first reaction at such a site, of a precursor, a fragment of one, an inhibitor, a co-reactant or a by-product. The second reactant is a small molecule that stands for one site of a surface, and its other groups only cap the bonds that would go on into the solid. It's free in the gas, so it lacks the solid's stiffness, crowding and neighbouring sites, and a cap that bends round and binds can set a value or a trend. Each molecule is taken as a monomer, though some dimerise, as many of Al's do. The entropies and rates are those of two free molecules, so they don't give a chance of sticking to a surface. The reaction was listed by rule, so the same pair may react faster in another way, and its molecules may never have been made. A complex may be held by a cap, and needn't be the lowest. Formulas show which atoms were joined at the start, and no multiple bonds.", "method": {"program": "PySCF 2.15.1, in Gaussian basis sets with density fitting. Elements beyond Kr have scalar-relativistic core potentials, and lighter ones no relativity.", "search": "The learned potential OrbMol-v2 searched each molecule's shapes, conformers and spins. It sought the path from random guesses with the bonds half made, and by drawing the free molecules together, and followed each saddle down on both sides. Isomers of one complex are taken to interconvert freely.", "structures": "The lowest few forms of each molecule and the lowest path's saddles were relaxed in ωB97X-D3(BJ), in def2-TZVP with def2-SVP on C and H. So were that path's intermediates, and the reactants' complex and the deepest one where the potential binds them by over 34 kJ/mol, in one whole spin. That functional also gave the harmonic vibrations (by finite differences), the dipoles, the Mayer bond orders and the Hirshfeld charges, whose free atoms are spherical, spin-restricted Hartree–Fock ones.", "energies": "Single points on those structures in def2-TZVPD, with no counterpoise correction. ωB97M-V is the main method, and each molecule has the spin that is lowest in it. Open shells are unrestricted, and so is a singlet saddle, pair's complex or molecule with a partly filled d shell, where ωB97X-D3(BJ) finds that lower. Those states were tested for stability only in that functional, from which the others start. The d⁰ molecules of Cr, Ru and Os were tested too, unless a doubt says otherwise, but are taken as open shells only where all four functionals prefer that by 8 kJ/mol or more, since exact exchange favours it. Other singlet molecules are restricted and untested. r²SCAN has no exact exchange, and usually puts barriers too low. Spin–orbit coupling is left out, but for the levels of free O, OH and halogen atoms, which are from separate first-order PBE0 runs in our DFT code.", "thermal_terms": "Ideal gases at 1 bar, of rigid rotors with unscaled harmonic vibrations, each in one conformer. The entropy of modes under about 100 cm⁻¹ is damped by Grimme's formula. All the methods share these terms.", "rates": "Transition-state theory from the free reactants over each saddle, with Eckart's tunnelling. That is in series with their meeting, as hard spheres 5 Å across, and with the products' parting, by detailed balance with such a meeting (or for a single product, with its falling apart at kT/h). They're forward rates, in the limit of high pressure, with any complex in a steady state. An error of 10 kJ/mol changes one eightfold at 300 °C. The shared entropies' error can be tenfold too, and isn't in the spread."}, "known_errors": ["Against measurements on small molecules, ωB97M-V missed three of our five marks. Its reaction enthalpies are off by 7 kJ/mol on average (8%) in 27 cases with no transition metal, which passed, and by 20 (24%) in 14 with one, which missed. Its 16 rates of abstraction are off threefold on average, which passed. Its 12 other rates are off twentyfold, and their changes between like cases by 106%, which missed. The worst are its only two of transition metals: Ti(NMe2)4 with NH3 is ten million times too slow, for no known reason, and Fe(CO)4 with H2, which changes spin, 20,000 times too fast. Its 20 activation energies are off by 7 kJ/mol (42%), which missed. In that order CCSD(T), which lacks that Ti case, is off by 6%, 16%, elevenfold, eightfold and 21%. Four more cases have no calculated rate. Nearly all the rates are of silanes and germanes, and none is of Mo, W, Ru, Rh or Ir, nor of an exchange between centres, a silylation, an addition to an oxo or a transfer of O.", "In 47 random cases with a rate, most of them small, a separate search from other random starts gave one over ten times higher in 1 (2%), by 300,000 times, and over ten times lower in 2.", "DFT refines only the potential's lowest saddle for a stage, unless that fails. ", "No site's model was checked against a measurement on a surface. So a small difference between two sites may be chance."], "molecules": {"Hf(CH3O)3Cp": {"spin": "singlet", "reacting_bonds": ["Hf–C 2.51 Å, order 0.32; summed over that group's 5 donor atoms, 1.56"], "charges_e": ["Hf +0.73"], "dipole_D": 1.52, "symmetry_number": 1}, "Si(OH)(CH3)(OSiH3)2": {"spin": "singlet", "reacting_bonds": ["H–O 0.96 Å, order 0.93"], "dipole_D": 0.54, "symmetry_number": 1}, "Hf(OSi(CH3)(OSiH3)2)(CH3O)3": {"spin": "singlet", "reacting_bonds": ["Hf–O 1.98 Å, order 0.92"], "charges_e": ["Hf +0.85"], "dipole_D": 1.92, "symmetry_number": 1}, "CpH": {"spin": "singlet", "reacting_bonds": ["H–C 1.11 Å, order 0.92"], "dipole_D": 0.49, "symmetry_number": 2}}, "reaction_enthalpy_at_298_K_kJ_mol": {"ωB97M-V": -22.7, "PW6B95-D3(BJ)": -23.5, "PBE0-D3(BJ)": -18.0, "r²SCAN-D4": -22.2, "range": "5.5 kJ/mol, 25% of their mean size", "signs": "agree"}, "of_which_zero_point_kJ_mol": 1.4, "reaction_entropy_at_298_K_J_mol_K": -34.1, "ωB97M-V_reaction_free_energy_at_1_bar_kJ_mol": {"100 °C": -10.0, "200 °C": -6.7, "300 °C": -3.3, "400 °C": 0.2}, "paths": [{"whole_spin": "singlet", "tries": 224, "path": "The lowest found. A lower one may exist.", "stages": [{"saddle_between": "the reactants' complex and the products' complex, by descents on the potential, whose saddle is like this one", "imaginary_mode_cm-1": "1253i", "enthalpy_over_the_free_reactants_at_298_K_kJ_mol": {"ωB97M-V": 17.7, "PW6B95-D3(BJ)": 18.3, "PBE0-D3(BJ)": 14.8, "r²SCAN-D4": 4.3, "range": "14.0 kJ/mol, 102% of their mean size", "signs": "agree"}, "of_which_zero_point_kJ_mol": -4.0, "entropy_at_298_K_J_mol_K": -248.7, "parting": ["Hf–C 2.61 Å, order 0.32; summed over that group's 5 donor atoms, 0.61", "H–O 1.25 Å, order 0.34"], "forming": ["Hf–O 2.11 Å, order 0.60", "H–C 1.39 Å, order 0.51"], "other_bonds_between_the_two": ["Hf–H 2.51 Å, order 0.12"], "charge_on_the_first_reactants_atoms_e": 0.06, "structure_Å": "Hf 0.00 0.00 0.00; C -1.76 -2.63 -0.88; H -2.77 -2.52 -0.45; H -1.87 -2.82 -1.97; H -1.29 -3.52 -0.42; O -1.00 -1.49 -0.66; C 2.98 -0.80 1.09; H 3.14 -1.62 1.81; H 3.30 0.14 1.56; H 3.63 -0.99 0.22; O 1.64 -0.75 0.71; C -0.88 -0.27 2.94; H -1.59 -1.12 2.92; H 0.13 -0.66 3.17; H -1.19 0.40 3.77; O -0.90 0.43 1.72; C 2.08 1.38 -1.69; H 2.94 1.32 -1.03; C 1.35 0.24 -2.22; H 1.63 -0.81 -2.10; C 0.33 0.71 -3.04; H -0.40 0.10 -3.59; C 0.33 2.15 -2.96; H -0.22 2.81 -3.64; C 1.48 2.53 -2.18; H 1.78 3.55 -1.94; C -2.03 4.38 -0.97; H -2.71 4.09 -1.79; H -1.10 4.76 -1.40; H -2.51 5.19 -0.40; Si -1.69 2.95 0.15; O -0.95 1.75 -0.71; H -0.45 2.04 -1.82; O -0.68 3.42 1.34; Si 0.70 2.83 1.98; H 0.51 2.24 3.32; H 1.66 3.96 2.09; H 1.34 1.84 1.07; O -3.09 2.39 0.76; Si -3.80 1.02 1.30; H -3.55 0.80 2.74; H -5.27 1.21 1.12; H -3.39 -0.16 0.51"}], "lowest_complexes_found": [{"what": "the reactants' complex", "enthalpy_over_the_free_reactants_at_298_K_kJ_mol": {"ωB97M-V": -65.4, "PW6B95-D3(BJ)": -62.6, "PBE0-D3(BJ)": -52.1, "r²SCAN-D4": -55.8, "range": "13.3 kJ/mol, 23% of their mean size", "signs": "agree"}, "entropy_at_298_K_J_mol_K": -252.6, "parting": ["Hf–C 2.51 Å, order 0.34; summed over that group's 5 donor atoms, 1.67", "H–O 0.98 Å, order 0.83"], "forming": ["Hf–O 2.35 Å, order 0.38", "H–C 3.40 Å, order 0.00"], "charge_on_the_first_reactants_atoms_e": -0.03}]}], "rates": {"°C": [100, 200, 300, 400], "log10_rate_constant_cm3_per_molecule_and_s": {"ωB97M-V": [-21.4, -20.8, -20.3, -19.9], "PW6B95-D3(BJ)": [-21.5, -20.8, -20.3, -20.0], "PBE0-D3(BJ)": [-21.0, -20.4, -20.0, -19.7], "r²SCAN-D4": [-19.6, -19.3, -19.1, -18.9], "range": [1.9, 1.5, 1.2, 1.1]}, "ωB97M-V_log10_chance_per_collision": [-11.7, -11.1, -10.7, -10.4], "ωB97M-V_limited_at_300_°C_by": "a saddle", "ωB97M-V_tunnelling_factor_at_the_highest_saddle": [2.8, 1.9, 1.6, 1.4]}, "doubts": ["Some of these results are doubtful; see the notes after them."], "notes_on_the_results": {"doubts": ["The highest saddle is also held by another of the model's groups (Hf–H 2.51 Å, order 0.12). Unless that is a neighbouring group of the site itself, a surface may not offer it, so the saddle may lie too low."]}, "run_times": ["search over shapes, conformers and spins, with the learned potential OrbMol-v2, 2 runs (26 to 32 atoms): 138 to 177 s each on 16 vCPUs (AMD EPYC).", "ωB97X-D3(BJ) relaxations and vibrations, and single points in four functionals, in PySCF (26 atoms): 2,390 s on 16 vCPUs (AMD EPYC).", "search over shapes, conformers and spins, with the learned potential OrbMol-v2, 2 runs (11 to 17 atoms): 20 to 109 s each on 4 vCPUs (AMD EPYC).", "ωB97X-D3(BJ) relaxations and vibrations, and single points in four functionals, in PySCF (17 atoms): 1,464 s on 8 vCPUs (AMD EPYC).", "ωB97X-D3(BJ) relaxations and vibrations, and single points in four functionals, in PySCF (32 atoms): 4,360 s on 32 vCPUs (AMD EPYC).", "ωB97X-D3(BJ) relaxations and vibrations, and single points in four functionals, in PySCF (11 atoms): 154 s on 4 vCPUs (AMD EPYC).", "search for a reaction's path, with the learned potential OrbMol-v2 (43 atoms): 2,599 s on 16 vCPUs (AMD EPYC).", "ωB97X-D3(BJ) saddle search and vibrations, and single points in four functionals, in PySCF (43 atoms): 14,587 s on 32 vCPUs (Intel Xeon).", "ωB97X-D3(BJ) relaxation of a complex, its vibrations, and single points in four functionals, in PySCF (43 atoms): 14,546 s on 32 vCPUs (AMD EPYC).", "search for a reaction's path, with the learned potential OrbMol-v2 (43 atoms): 1,027 s on 32 vCPUs (Intel Xeon)."]}